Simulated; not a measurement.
{"formula": "Ti6PdGe2", "space_group": "P-62m", "property": "orbital make-up of the electronic states", "method": {"name": "r²SCAN, with Löwdin's projections of the states", "program": "our DFT code", "known_error": "In our tests on 61 crystals, our DFT code and VASP agreed within 0.05 eV on a centre and 1 point on a share nine times in ten, but another choice of orbitals often changes a share by 10 to 60% of itself, and typically moves a centre by 0.1 eV, or by 0.3 for an early metal's d and 0.7 for a metal's p."}, "notes": ["Our DFT code projects the states on free atoms' orbitals, made orthogonal by Löwdin's method, and our own script averages over energy, so counts and shares are approximate.", "A shell's centre is the mean energy of the middle 80% of its filled states, over all its element's atoms, and its marks are the means around their 10% and 90% points. Its count includes its share of the bonds, so a formally empty shell has one too.", "Energies are from the Fermi level, and states are counted down to −12 eV, or −17 for Ti 3d, Ge 4s and Ge 4p. A shell may have gaps between its marks, so its centre is a mean and needn't be a level. Weight in a distant band can pull a mark far out, and the centre too.", "Densities of states are of both spins, and are converged to about 5%, except beside narrow peaks and in dips. Those at the Fermi level are averaged over about 0.1 eV, so beside a steep edge they take in its tail.", "The rest of the states lies in shells that aren't named, such as most elements' outer s, or in no orbital, as between the atoms. Most metals' empty p shells aren't projected on, so their neighbours' counts and shares take in part of that weight.", "The remaining notes are on the crystal's structure and ground state.", "r²SCAN can give a metal moments that are too large, or that the real one lacks, and can choose the wrong order."], "values": {"filled_shells": {"Ti 3d": {"electrons_per_atom": 2.9, "centre_eV": -1.44, "lower_mark_eV": -4.2, "upper_mark_eV": -0.3}, "Pd 4d": {"electrons_per_atom": 9.1, "centre_eV": -4.51, "lower_mark_eV": -5.0, "upper_mark_eV": -3.5}, "Ge 4s": {"electrons_per_atom": 1.4, "centre_eV": -9.07, "lower_mark_eV": -10.1, "upper_mark_eV": -6.0}, "Ge 4p": {"electrons_per_atom": 3.2, "centre_eV": -3.06, "lower_mark_eV": -4.9, "upper_mark_eV": -1.2}}, "states_at_the_fermi_level_per_eV_per_atom": 0.55, "mean_states_per_eV_per_atom_in_ranges_from_the_fermi_level": {"−1.5 to 0 eV": 1.05, "−0.3 to 0 eV": 0.63, "0 to 0.3 eV": 0.63, "0 to 1.5 eV": 1.0}, "shares_at_the_fermi_level_percent": {"Ti 3d": 83, "Ge 4p": 4, "Pd 4d": 2, "the rest": 10}, "states_at_the_fermi_level_per_eV_per_atom_of_its_element": {"Ti 3d": 0.69, "Pd 4d": 0.12, "Ge 4s": 0.008, "Ge 4p": 0.11}}, "structure": {"cell": {"a": 7.191, "c": 3.306}, "sites": [["Ti", "3f", 0.4082, 0, 0], ["Ti", "3g", 0.7321, 0, 0.5], ["Pd", "1a", 0, 0, 0], ["Ge", "2d", "1/3", "2/3", 0.5]], "relaxed_in": "r²SCAN", "starting_structure": "a guess, made by putting other elements into a structure that a learned potential had relaxed, and scaling its cell"}, "ground_state": {"method": "r²SCAN", "program": "our DFT code", "energy_above_hull_meV_per_atom": 69, "magnetic_order": "antiferromagnetic"}, "notes_on_the_results": {"notes": ["Within 1.5 eV of the Fermi level the density of states, per eV and atom and averaged over about 0.1 eV, is highest (1.65) at −0.75 eV. It stays above half of that from −1.23 to −0.23 eV. Within 1.5 eV of the Fermi level it is lowest (0.52) at the lower end of that range."]}, "run_times": {"this_property": ["Our DFT code, r²SCAN single point with density of states (18 atoms, 6×6×6 k-mesh, 11×11×11 k-mesh for the density of states, spin-polarised): 3.0 min on 16 vCPUs (AMD EPYC)."]}}